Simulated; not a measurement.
{"material": "P6₃/mmc Hf₂S(0001) on Fd-3m Ge(111)", "family": "metals on semiconductors and insulators", "design": {"substrate": "Ge", "film": "Hf2S", "fit": 1}, "method": "One abrupt interface between two stoichiometric slabs in vacuum, at 0 K, with the film strained to the substrate. Indices are on the axes of each space group's standard setting. Each crystal was relaxed beforehand in r²SCAN+rVV10 in VASP. The learned potential PET-MAD ranked its faces and endings, and with D3 chose the arrangement, and but for magnetic metals and some other magnets set the film's thinning and inner displacements and each slab's far face, which DFT holds as they are. r²SCAN+rVV10 in our DFT code (PAW, 480 eV, dipole correction) relaxed up to 6 Å on each side of the interface, and the same atoms of each slab alone, for up to three pairs of endings. The values are those of the pair with the highest work of separation less the cost of its two cuts, which is the potential's less what the bare slabs gain in DFT. Band edges are those of the unstrained bulk crystals in HSE06, plus any spin–orbit shift from r²SCAN in VASP, lined up by the atoms' potentials in each slab's middle, and followed to the interface along any field there.", "check_against_measurements": {"summary": "The barriers were compared with published measurements on 249 pairs, whatever face was measured and with a pair's two barriers related by its measured gap, and were 0.45 eV off for electrons and 0.53 for holes (root mean square), with the largest misses on wide gaps. Their differences between two substrates under one metal beat predicting none, though for electrons only narrowly without the gaps of over 5 eV, but those between two metals on one substrate didn't: they were 0.44 eV off against 0.38, though 70% of those measured at 0.2 eV or more had the right sign. The works were compared with those of 62 pairs, mostly from liquid drops on ceramics or glass and then raised by 28% (the median by which the solid metals' calculated surface energies exceed their liquids' measured surface tensions), and were 0.76 J/m² too high on average, most of all on nitrides, SiC and diamond, and their differences were worse than predicting none (1.04 against 0.54 J/m²). The dipole is unchecked. Where two metals' barriers were calculated to differ by 0.65 eV or more, the measured difference was typically a third of that, so a ranking of metals is the calculation's, and may not hold in real contacts. The 25 electron barriers that were calculated at 0.6 eV or less, with 1.5 eV or more for holes, were 0.5 eV too low on average. About a fifth of the library was added after this comparison: most of its magnets, ordered alloys and semimetals, every crystal of over 24 atoms, and those with Pr, Nd or a noble gas. Eleven electron barriers with those metals, seven of them Cr's, were then 0.77 eV off, or 0.43 without Cr on BN, which was 2.2 eV too low. Three more were stopped unfinished.", "properties": {"electron barrier": {"bar": "missed, with an error in a change of substrate of 0.63 eV, against a bar of 0.40 and 1.31 for predicting no change", "least_change_taken_as_resolved": "0.65 eV"}, "hole barrier": {"bar": "missed, with an error in a change of substrate of 0.80 eV, against a bar of 0.40 and 1.71 for predicting no change", "least_change_taken_as_resolved": "0.8 eV"}}, "failed": {"a barrier's change between two metals on one substrate": "an error of 0.44 eV, against a bar of 0.40 and 0.38 for predicting no change", "work of separation": "an error in a change of 1.04 J/m², against a bar of 0.45 and 0.54 for predicting no change"}}, "known_limit": "Against measurements of liquid metals on crystals with a gap, this method's works of separation did worse than predicting no change. They are those of ideal, clean faces, and can be many times the measured ones, above all on diamond, SiC and nitrides. Our DFT code often warns that a k-mesh, which is shifted off Γ, lacks the crystal's symmetry. For 107 bulk crystals with that warning, the HSE06 gaps were within 0.1 eV of VASP's. Its effect on the slabs is untested.", "warnings": ["Nothing tests how far the two crystals would react in time, or whether this interface could be grown. Other faces, endings or oxygen contents can give very different values."], "caution": "Some of these results are doubtful; see the notes after them.", "substrate": {"formula": "Ge", "space_group": "Fd-3m", "lattice_lengths_A": [5.658, 5.658, 5.658], "face": "(111)", "cells_in_the_ending": 1, "outer_planes_before_relaxing": "Ge, Ge at 0.8 Å", "hse06_gap_eV": 0.67, "r2scan_rvv10_gap_without_spin_orbit_coupling_eV": 0.44, "spin_orbit_coupling_included": true, "bare_ionisation_energy_eV": 5.11, "bare_electron_affinity_eV": 4.44}, "film": {"formula": "Hf2S", "space_group": "P6_3/mmc", "lattice_lengths_A": [3.366, 3.366, 11.71], "face": "(0001)", "cells_in_the_ending": 1, "outer_planes_before_relaxing": "Hf, Hf at 2.3 Å", "on_the_relaxed_bare_face": "each element's outermost atom lies at a depth of 0.0 Å for Hf and 4.1 Å for S", "note": "The lattice lengths are the unstrained crystal's, and the bare levels the strained film's.", "bare_work_function_eV": 4.31}, "fit": "4 cells of Hf₂S(0001) on 3 of Ge(111), with [2-1-10] along [1-21], in 41.6 Å² and 69 atoms; the film is strained by +2.9% and +2.9% in the plane and −2.1% along its normal", "values": {"electron_barrier_eV": 0.56, "hole_barrier_eV": 0.11, "work_of_separation_J_per_m2": 3.27, "shortest_distance_across_A": 2.65, "interface_dipole_eV": -0.69}, "standard_errors": {}, "definitions": {"electron_barrier_eV": "The substrate's conduction edge less the Fermi level.", "hole_barrier_eV": "The Fermi level less the substrate's valence edge.", "work_of_separation_J_per_m2": "The energy to part the interface into two relaxed slabs, with the film still strained.", "shortest_distance_across_A": "The shortest distance between an atom of the substrate and one of the film.", "interface_dipole_eV": "How far joining raises the film's levels against the substrate's, from where a common vacuum level puts them."}, "search": ["the learned potential PET-MAD, with D3's dispersion, relaxed 32 placings of 2 pairs of endings, and has a work of separation of 3.04 J/m² for this one", "Ge ends, before relaxing and in one cell of its face, in Ge, Ge at 0.8 Å", "Hf₂S ends, before relaxing and in one cell of its face, in Hf, Hf at 2.3 Å", "the far face of Ge, away from the interface, is capped with hydrogen, which the count of atoms includes"], "other_endings": [], "bonding": "shortest distance across 2.65 Å (Hf–Ge, the film's atom first); contacts within 1.17 times their covalent radii and 0.7 Å of both atoms' shortest: Hf–Ge 24.0 per nm² at 2.65–3.30 Å", "structure": {"cell_A": [[0.0, 6.93, 0.0], [-6.001, -3.465, 0.0], [0.0, 0.0, 48.0]], "symbols": "Ge Ge Ge Ge Ge Ge Ge Ge Ge Ge Ge Ge Ge Ge H Ge Ge Ge Ge Ge Ge Ge Ge Ge Ge Ge Ge Ge Ge H Ge Ge Ge Ge Ge Ge Ge Ge Ge Ge Ge Ge Ge Ge H S Hf Hf S Hf Hf S Hf Hf S Hf Hf S Hf Hf S Hf Hf S Hf Hf S Hf Hf", "substrate_atoms": 45, "positions_from_the_learned_potential_A": [[-1.99, 1.16, 8.61], [-3.99, 2.31, 9.39], [-3.99, 2.31, 11.84], [-3.99, 0.0, 12.66], [-4.0, 0.0, 15.11], [-2.0, 1.15, 15.93], [-2.0, 1.15, 18.38], [-4.0, 2.31, 19.19], [-4.0, 2.31, 21.64], [-4.0, 0.0, 22.46], [-4.1, 0.05, 24.92], [-2.0, 1.16, 25.56], [-2.0, 1.14, 27.98], [-3.65, 2.49, 29.14], [-1.99, 1.16, 7.07], [-3.99, 4.62, 8.61], [-5.99, -1.15, 9.39], [-5.99, -1.15, 11.84], [-5.99, 3.47, 12.66], [0.0, 0.0, 15.11], [-4.0, -2.31, 15.93], [-4.0, -2.31, 18.38], [-6.0, -1.15, 19.19], [-6.0, -1.15, 21.64], [0.0, 0.0, 22.46], [-0.0, 6.82, 24.92], [-4.01, -2.31, 25.55], [-4.01, 4.61, 27.97], [-0.02, 1.9, 29.15], [-3.99, 4.62, 7.07], [-5.99, 1.16, 8.61], [-1.99, 5.78, 9.39], [-1.99, 5.78, 11.84], [-1.99, 3.47, 12.66], [-2.0, 3.46, 15.11], [-0.0, 4.62, 15.93], [-0.0, 4.62, 18.38], [-2.0, 5.77, 19.19], [-2.0, 5.77, 21.64], [-2.0, 3.46, 22.46], [-1.91, 3.53, 24.92], [-0.0, 4.62, 26.11], [-6.0, 1.15, 29.12], [-2.35, -0.95, 29.15], [-5.99, 1.16, 7.07], [-0.0, 4.61, 40.93], [-5.0, 2.88, 39.45], [-4.0, 1.15, 37.06], [-6.0, 1.15, 35.32], [-3.98, 1.19, 33.62], [-5.1, 2.91, 31.33], [-0.0, 1.14, 40.93], [-5.0, -0.59, 39.45], [-4.0, 4.61, 37.06], [-6.0, -2.32, 35.33], [-4.0, 4.61, 33.63], [-4.92, -0.51, 31.32], [-3.0, 2.88, 40.93], [-2.0, 4.61, 39.45], [-1.0, 2.88, 37.06], [-2.99, 2.89, 35.33], [-0.97, 2.85, 33.62], [-1.97, 4.51, 31.33], [-3.0, -0.59, 40.93], [-2.0, 1.15, 39.45], [-1.0, 6.35, 37.06], [-3.0, -0.58, 35.33], [-1.04, -0.59, 33.62], [-2.0, 1.15, 31.23]], "relaxed_positions_A": [[-1.99, 1.16, 8.61], [-3.99, 2.31, 9.39], [-3.99, 2.31, 11.84], [-3.99, 0.0, 12.66], [-4.0, 0.0, 15.11], [-2.0, 1.15, 15.93], [-2.0, 1.15, 18.38], [-4.0, 2.31, 19.19], [-4.0, 2.31, 21.64], [-4.0, 0.0, 22.46], [-4.09, 0.04, 24.92], [-2.0, 1.15, 25.5], [-2.0, 1.15, 27.91], [-3.62, 2.46, 29.1], [-1.99, 1.16, 7.07], [-3.99, 4.62, 8.61], [-5.99, -1.15, 9.39], [-5.99, -1.15, 11.84], [-5.99, 3.47, 12.66], [0.0, 0.0, 15.11], [-4.0, -2.31, 15.93], [-4.0, -2.31, 18.38], [-6.0, -1.15, 19.19], [-6.0, -1.15, 21.64], [0.0, 0.0, 22.46], [0.01, 6.83, 24.92], [-4.0, -2.31, 25.59], [-4.0, 4.62, 28.01], [-0.06, 1.9, 29.1], [-3.99, 4.62, 7.07], [-5.99, 1.16, 8.61], [-1.99, 5.78, 9.39], [-1.99, 5.78, 11.84], [-1.99, 3.47, 12.66], [-2.0, 3.46, 15.11], [0.0, 4.62, 15.93], [0.0, 4.62, 18.38], [-2.0, 5.77, 19.19], [-2.0, 5.77, 21.64], [-2.0, 3.46, 22.46], [-1.92, 3.52, 24.92], [0.0, 4.62, 26.1], [-6.0, 1.15, 29.03], [-2.32, -0.91, 29.1], [-5.99, 1.16, 7.07], [-0.0, 4.61, 40.88], [-5.0, 2.88, 39.39], [-4.0, 1.15, 37.01], [-6.0, 1.15, 35.29], [-3.99, 1.17, 33.58], [-5.09, 2.89, 31.26], [-0.0, 1.14, 40.88], [-5.0, -0.59, 39.39], [-4.0, 4.61, 37.01], [-5.99, -2.32, 35.29], [-4.0, 4.61, 33.57], [-4.94, -0.51, 31.26], [-3.0, 2.88, 40.88], [-2.0, 4.61, 39.39], [-1.0, 2.88, 37.01], [-2.99, 2.89, 35.29], [-0.98, 2.86, 33.58], [-1.96, 4.53, 31.26], [-3.0, -0.59, 40.88], [-2.0, 1.15, 39.39], [-1.0, 6.35, 37.01], [-3.01, -0.58, 35.29], [-1.03, -0.59, 33.58], [-2.0, 1.15, 31.21]], "largest_force_eV_per_A": 0.075}, "notes_on_the_results": {"warnings": ["Alone, the slab of Ge has states deep in its gap, as a face that isn't fully reconstructed does. Its bare levels, the dipole and the work may therefore be far from a real surface's, and so may the line-up where the crystals hardly bond."]}, "run_times": ["structure search with the learned potential PET-MAD and D3 (69 atoms): 115 s on 16 vCPUs (AMD EPYC).", "r²SCAN+rVV10 potentials and edges of a bulk crystal in our DFT code (2 atoms): 3 s on 16 vCPUs (AMD EPYC).", "HSE06 band edges of a bulk crystal in our DFT code (2 atoms): 4 s on 16 vCPUs (AMD EPYC).", "r²SCAN+rVV10 relaxation of a slab in our DFT code, 3 runs (24 to 69 atoms): 80 to 738 s each on 16 vCPUs (AMD EPYC, Intel Xeon).", "r²SCAN+rVV10 single point of a slab in our DFT code, 3 runs (24 to 69 atoms): 48 to 172 s each on 16 vCPUs (AMD EPYC, Intel Xeon)."]}